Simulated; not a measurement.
{"formula": "Fr3Be2F8", "space_group": "R-3m", "property": "magnetocrystalline anisotropy and orbital moments", "method": {"name": "r²SCAN with spin–orbit coupling, by second variation with a local stand-in for r²SCAN's exchange–correlation kernel in the spins' response", "program": "dft", "known_error": "On 20 ferromagnetic metals in our tests, given their measured structures and orders, it had the measured easy direction for 15 and the anisotropy constant within a factor of two for 10, but another order can reverse its sign."}, "notes": ["These values belong to the calculated collinear order, which may well not be the real one, and another order would have others.", "The finest k-mesh has 1,568 points, with 141 empty bands and a smearing of 0.1 eV.", "An element's sites are numbered as they come in the structure.", "The remaining notes are on the crystal's structure and ground state.", "Nearly all the compounds of Fr from which the hull is built are copies of like elements' compounds, so a missing competing phase is likelier than usual.", "Without a U, r²SCAN can turn an insulating oxide or halide with moments into a metal.", "r²SCAN can give a metal moments that are too large, or that the real one lacks, and can choose the wrong order."], "caution": "The crystal's structure or ground state is in some doubt; see the notes after the results.", "values": {"anisotropy_constant_MJ_per_m3": null}, "structure": {"cell": {"a": 6.14, "c": 23.032}, "sites": [["Fr", "3a", 0, 0, 0], ["Fr", "6c", 0, 0, 0.2093], ["Be", "6c", 0, 0, 0.4103], ["F", "6c", 0, 0, 0.3433], ["F", "18h", 0.1382, 0.8618, 0.5679]], "relaxed_in": "r²SCAN", "starting_structure": "a guess, made by putting other elements into another crystal's structure, with its cell estimated from like compounds, by learned potentials and a fit to DFT's volumes"}, "ground_state": {"method": "r²SCAN", "program": "dft", "energy_above_hull_meV_per_atom": 46, "magnetic_order": "ferromagnetic", "kind_of_order_is_decided_in_this_method": false}, "notes_on_the_results": {"notes": ["None of the figures below is given as a value, since it is an oxide or a halide that comes out as a metal, which is often false and then spoils the anisotropy.", "Spin–orbit coupling is added to the collinear state by second variation. In r²SCAN the spin moments within atomic spheres are Fr1 0.04, F1 0.13, F2 0.09 μB.", "The spins come out lying in the plane at right angles to c. Along c they cost 0.053 meV per magnetic atom more, so K = −0.271 MJ/m³, to within about 0.097 from the k-points and their smearing.", "Orbital moments within atomic spheres, in second variation, with the spins along c and then along a, and positive where parallel to the atom's spin: Fr1 0.025 and 0.061; F1 0.011 and 0.005; F2 0.005 and −0.002 μB.", "The remaining notes are on the crystal's structure and ground state.", "The magnetic order is undecided, since a rougher run with opposed spins, which are slight within the atomic spheres, ended near or below parallel spins and wasn't followed up."]}, "run_times": {"this_property": ["r²SCAN single point with force-theorem magnetic anisotropy, 2 runs (13 atoms, 196 k-points, spin-polarised): 46 s and 2.0 min (1,568-point k-mesh for the non-self-consistent bands) on 16 vCPUs (Intel Xeon).", "pymatgen, Ewald sums of magnetic dipoles: 1 s on 4 vCPUs (AMD EPYC).", "Together these used 44 vCPU-minutes."]}}